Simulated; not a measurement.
{"formula": "PaS3", "space_group": "P2_1/m", "property": "Bader charges", "method": {"name": "r²SCAN+rVV10, with Bader's analysis of the density", "program": "our DFT code", "known_error": "In our tests on over 100 crystals, our DFT code's and VASP's mean charges of an element differed by 0.01 e in the median, and by about 0.3 e at most, in perchlorates, where our DFT code's match a calculation with all the electrons."}, "notes": ["Sites are numbered by element in the order of the structure's list, and are given only where an element's atoms differ by 0.05 e or more.", "A Bader charge is not an oxidation state: in a salt it's usually smaller, and in an alloy it also counts how the atoms share the space.", "Our own script averages the atoms' charges, and gives any maximum of the density on a bond between two like atoms of a non-metal or metalloid to those atoms.", "Electrons between the atoms, as in an electride, count as an atom's unless the density has a maximum there.", "The values leave out spin–orbit coupling.", "The remaining notes are on the crystal's structure and ground state.", "Few compounds of Pa have been made, so a missing competing phase is likelier than usual.", "A partly filled 5f shell has several states in r²SCAN, and a calculation can end in one that is up to 0.1 eV per atom above the lowest, with another gap and another ranking of the magnetic orders.", "r²SCAN+rVV10 can give a metal moments that are too large, or that the real one lacks, and can choose the wrong order."], "caution": "The crystal's structure or ground state is in some doubt; see the notes after the results.", "values": {"mean_charges_e": {"Pa": 2.28, "S": -0.76}, "charges_of_unlike_sites_e": {"Pa1": 2.25, "Pa2": 2.26, "Pa3": 2.34, "S1": -1.06, "S2": -0.98, "S3": -1.05, "S4": -0.83, "S5": -0.98, "S6": -0.47, "S7": -0.48, "S8": -0.49, "S9": -0.5}, "mean_basin_volumes_Å3": {"Pa": 18.3, "S": 24.8}}, "structure": {"cell": {"a": 9.622, "b": 3.882, "c": 15.374, "beta": 104.58}, "sites": [["Pa", "2e", 0.0048, 0.25, 0.3755], ["Pa", "2e", 0.3361, 0.25, 0.0469], ["Pa", "2e", 0.425, 0.25, 0.6929], ["S", "2e", 0.1409, 0.25, 0.5588], ["S", "2e", 0.3752, 0.25, 0.227], ["S", "2e", 0.4623, 0.25, 0.9017], ["S", "2e", 0.5678, 0.25, 0.4213], ["S", "2e", 0.743, 0.25, 0.2554], ["S", "2e", 0.7849, 0.25, 0.6185], ["S", "2e", 0.8216, 0.25, 0.0642], ["S", "2e", 0.8564, 0.25, 0.9355], ["S", "2e", 0.9433, 0.25, 0.7396]], "relaxed_in": "r²SCAN+rVV10", "starting_structure": "a guess, made by putting other elements into another crystal's structure, and relaxing or resizing it with learned potentials"}, "ground_state": {"method": "r²SCAN+rVV10", "program": "our DFT code", "energy_above_hull_meV_per_atom": 4, "magnetic_order": "ferromagnetic", "kind_of_order_is_decided_in_this_method": false}, "notes_on_the_results": {"notes": ["The remaining notes are on the crystal's structure and ground state.", "The ground state's moments on protactinium are the spins alone, without the orbital moments that spin–orbit coupling brings. The real moments on protactinium, and their order, may be quite different, or they may vanish.", "The magnetic order is undecided, since the lowest states are too close to rank with confidence.", "The ground state's Fermi level lies about 0.3 eV above a gap of about 0.9 eV, with 2 electrons between them for every 24 atoms. r²SCAN puts the filled 5f levels of protactinium too high and the empty ones too low, which can close a gap, and then makes its magnetic order unreliable.", "Spin–orbit coupling takes the ground state's density of states at the Fermi level from 0.22 to 0.51 per eV per atom. So large a change may come from a sharp peak, and is then unreliable."]}, "run_times": {"this_property": ["Our DFT code, r²SCAN+rVV10 single point with Bader charges (24 atoms, 240 k-points, spin-polarised): 6.9 min on 16 vCPUs (Intel Xeon)."]}}